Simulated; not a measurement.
{"series": "Core-level shifts of Ag in zinc-blende CdTe", "what_changes": "its site, its partner and the charge", "about": "These values are gathered from the members' own records, and the series may have further members that aren't given here. A pair of members is compared in the methods that have both. The methods disagree on it if two put it in opposite orders, each by more than any stated margin, and it's otherwise too close to tell if one is within that margin. Signs are counted likewise. A percentage is null where the mean size is within the margin. Agreement between methods doesn't show that they're right.", "quantities": [{"quantity": "its Ag 3d shift, against the line of Ag_Cd(-1) in the same crystal, in eV", "methods_and_checks": ["Each is a ΔSCF shift in VASP, with a whole core hole, on r²SCAN's structure in a cell of 216 sites, and is positive for a higher binding energy. A small v is a vacancy. This method missed its lab check: r²SCAN's shifts of hosts' atoms were a mean 56% off those measured for the same bonds at surfaces, at interfaces and in films, mostly too large at charged defects and too small at neutral ones, and its shifts of guests were 89% off. That of Si–H in silicon had the wrong sign, and no metal's line was checked."], "members": [{"member": "Ag_Cd–As_Te(+2)", "note": "The Ag has 1 As at 2.43 Å and 1 Te at 2.59 Å.", "r²SCAN": 1.39, "HSE06": 1.4, "PBEsol": 1.19}, {"member": "Ag_Cd–Cl_Te(0)", "note": "The Ag has 3 Te at 2.71 Å.", "r²SCAN": 0.55, "HSE06": 0.57, "PBEsol": 0.47}, {"member": "Ag_Cd–H_i(0)", "note": "The Ag has 1 H at 2.06 Å and 3 Te at 2.72 Å.", "r²SCAN": 0.79, "HSE06": 0.79, "PBEsol": 0.73}, {"member": "Ag_Cd–In_Cd(0)", "note": "The Ag has 4 Te at 2.78 to 2.82 Å.", "r²SCAN": 0.32, "HSE06": 0.32, "PBEsol": 0.3}, {"member": "Ag_Cd–Na_Cd(0)", "note": "The Ag has 3 Te at 2.70 to 2.74 Å and 1 Na at 3.19 Å.", "r²SCAN": 0.82, "HSE06": 0.84, "PBEsol": 0.72}, {"member": "Ag_Cd–P_Te(+2)", "note": "The Ag has 1 P at 2.33 Å and 1 Te at 2.59 Å.", "r²SCAN": 1.45, "HSE06": 1.45, "PBEsol": 1.26}, {"member": "Ag_Cd–v_Cd(-1)", "note": "The Ag has 3 Te at 2.71 to 2.72 Å.", "r²SCAN": 0.34, "HSE06": 0.35, "PBEsol": 0.28}, {"member": "Ag_Cd–v_Te(+1)", "note": "The Ag has 3 Te at 2.71 Å.", "r²SCAN": 0.83, "HSE06": 0.85, "PBEsol": 0.74}, {"member": "Ag_Cd–v_Te(-1)", "note": "The Ag has 3 Te at 2.71 to 2.72 Å.", "r²SCAN": 0.36, "HSE06": 0.37, "PBEsol": 0.29}], "agreement": {"margin": 0.1, "all methods": {"on_each_member's_sign": {"agree": 9, "disagree": 0}, "on_each_pair's_order": {"agree": 29, "disagree": 0, "too_close_to_tell": 7}}, "HSE06 against r²SCAN": {"on_each_member's_sign": {"agree": 9, "disagree": 0}, "on_each_pair's_order": {"agree": 29, "disagree": 0, "too_close_to_tell": 7}, "mean_difference": 0.01, "mean_absolute_difference_as_percent_of_the_mean_size": 1.3, "mean_absolute_difference_in_changes_between_members_as_percent_of_their_mean_size": 2.0}, "PBEsol against r²SCAN": {"on_each_member's_sign": {"agree": 9, "disagree": 0}, "on_each_pair's_order": {"agree": 29, "disagree": 0, "too_close_to_tell": 7}, "mean_difference": -0.0967, "mean_absolute_difference_as_percent_of_the_mean_size": 12.7, "mean_absolute_difference_in_changes_between_members_as_percent_of_their_mean_size": 13.6}}}]}